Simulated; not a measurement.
{"formula": "Sr2Ca3P4", "space_group": "P2_1/c", "property": "effective masses", "method": {"name": "r²SCAN without spin–orbit coupling or phonons, as the bare bands' conductivity masses, averaged over each edge's carriers at 300 K", "program": "The DFT code and BoltzTraP2 26.3.1", "known_error": "In our tests against HSE06 with spin–orbit coupling, r²SCAN's mean masses were 8% off for the electrons of 12 semiconductors and 13% off for the holes of nine, which were mostly too light."}, "notes": ["A carrier's mass is the harmonic mean over directions.", "The distance to the next band is the least at one k-point, among the states within 0.1 eV of the edge.", "Coordinates of k are in the reciprocal axes of the conventional cell.", "The remaining notes are on the crystal's structure and ground state.", "The gap in r²SCAN is typically 20 to 30% too narrow, by our tests."], "structure": {"cell": {"a": 8.281, "b": 7.725, "c": 7.675, "beta": 113.98}, "sites": [["Sr", "4e", 0.3084, 0.1805, 0.4505], ["Ca", "2a", 0, 0, 0], ["Ca", "4e", 0.2844, 0.6518, 0.2859], ["P", "4e", 0.0054, 0.106, 0.6074], ["P", "4e", 0.3939, 0.5364, 0.6762]], "relaxed_in": "r²SCAN", "starting_structure": "a guess, made by putting other elements into another crystal's structure, and relaxing or resizing it with learned potentials"}, "values": {"electron_mass_mₑ": 0.98, "electron_masses_by_direction_mₑ": {"along b": 0.64, "along c": 0.71, "normal to the bc plane": 9.5}, "electron_density_of_states_mass_mₑ": 6.3, "effective_density_of_conduction_states_at_300_K_per_cm3": 3.9e+20, "conduction_bottom_at": "zone-boundary point k = (0, 0.5, 0)", "distance_to_the_next_conduction_band_eV": 0.0, "hole_mass_mₑ": 1.0, "hole_masses_by_direction_mₑ": {"at 9° from [10−1]": 0.51, "at 14° from [101]": 1.8, "along b": 3.1}, "hole_density_of_states_mass_mₑ": 1.9, "effective_density_of_valence_states_at_300_K_per_cm3": 6.5e+19, "valence_top_at": "near k = (0.02, 0, −0.38)", "distance_to_the_next_valence_band_eV": 0.0}, "ground_state": {"method": "r²SCAN", "program": "dft", "energy_above_hull_meV_per_atom": 0, "magnetic_order": "none"}, "notes_on_the_results": {"notes": ["Two bands meet at the conduction bottom."]}, "run_times": {"this_property": ["r²SCAN single point with band energies, 6 runs (18 atoms, 3×3×3 k-mesh): from 10 s (bands at 40 k-points) to 23 s (bands at 320 k-points) on 16 vCPUs (AMD EPYC), summing to 1.9 min.", "r²SCAN single point with band energies (18 atoms, 3×3×3 k-mesh, bands at 2 k-points): 14 s on 4 vCPUs (AMD EPYC).", "BoltzTraP2, band interpolation and Boltzmann transport (18 atoms, 6 bands, 799 irreducible k-points): 26 s on 4 vCPUs (AMD EPYC).", "Together these used 34 vCPU-minutes."]}}